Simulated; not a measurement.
{"material": "Pm-3m ThRh₃(111) on C2/c SnNb₂O₆(100)", "family": "metals on semiconductors and insulators", "design": {"substrate": "SnNb2O6", "film": "ThRh3", "fit": 1}, "method": "One abrupt interface between two stoichiometric slabs in vacuum, at 0 K, with the film strained to the substrate. Indices are on the axes of each space group's standard setting. Each crystal was relaxed beforehand in r²SCAN+rVV10 in VASP. The learned potential PET-MAD ranked its faces and endings, and with D3 chose the arrangement, and but for magnetic metals and some other magnets set the film's thinning and inner displacements and each slab's far face, which DFT holds as they are. r²SCAN+rVV10 in our DFT code (PAW, 480 eV, dipole correction) relaxed up to 6 Å on each side of the interface, and the same atoms of each slab alone, for up to three pairs of endings. The values are those of the pair with the highest work of separation less the cost of its two cuts, which is the potential's less what the bare slabs gain in DFT. Band edges are those of the unstrained bulk crystals in HSE06, plus any spin–orbit shift from r²SCAN in VASP, lined up by the atoms' potentials in each slab's middle, and followed to the interface along any field there.", "check_against_measurements": {"summary": "The barriers were compared with published measurements on 249 pairs, whatever face was measured and with a pair's two barriers related by its measured gap, and were 0.45 eV off for electrons and 0.53 for holes (root mean square), with the largest misses on wide gaps. Their differences between two substrates under one metal beat predicting none, though for electrons only narrowly without the gaps of over 5 eV, but those between two metals on one substrate didn't: they were 0.44 eV off against 0.38, though 70% of those measured at 0.2 eV or more had the right sign. The works were compared with those of 62 pairs, mostly from liquid drops on ceramics or glass and then raised by 28% (the median by which the solid metals' calculated surface energies exceed their liquids' measured surface tensions), and were 0.76 J/m² too high on average, most of all on nitrides, SiC and diamond, and their differences were worse than predicting none (1.04 against 0.54 J/m²). The dipole is unchecked. Where two metals' barriers were calculated to differ by 0.65 eV or more, the measured difference was typically a third of that, so a ranking of metals is the calculation's, and may not hold in real contacts. The 25 electron barriers that were calculated at 0.6 eV or less, with 1.5 eV or more for holes, were 0.5 eV too low on average. About a fifth of the library was added after this comparison: most of its magnets, ordered alloys and semimetals, every crystal of over 24 atoms, and those with Pr, Nd or a noble gas. Eleven electron barriers with those metals, seven of them Cr's, were then 0.77 eV off, or 0.43 without Cr on BN, which was 2.2 eV too low. Three more were stopped unfinished.", "properties": {"electron barrier": {"bar": "missed, with an error in a change of substrate of 0.63 eV, against a bar of 0.40 and 1.31 for predicting no change", "least_change_taken_as_resolved": "0.65 eV"}, "hole barrier": {"bar": "missed, with an error in a change of substrate of 0.80 eV, against a bar of 0.40 and 1.71 for predicting no change", "least_change_taken_as_resolved": "0.8 eV"}}, "failed": {"a barrier's change between two metals on one substrate": "an error of 0.44 eV, against a bar of 0.40 and 0.38 for predicting no change", "work of separation": "an error in a change of 1.04 J/m², against a bar of 0.45 and 0.54 for predicting no change"}}, "known_limit": "Against measurements of liquid metals on crystals with a gap, this method's works of separation did worse than predicting no change. They are those of ideal, clean faces, and can be many times the measured ones, above all on diamond, SiC and nitrides. Our DFT code often warns that a k-mesh, which is shifted off Γ, lacks the crystal's symmetry. For 107 bulk crystals with that warning, the HSE06 gaps were within 0.1 eV of VASP's. Its effect on the slabs is untested.", "warnings": ["Nothing tests how far the two crystals would react in time, or whether this interface could be grown. Other faces, endings or oxygen contents can give very different values."], "caution": "Some of these results are doubtful; see the notes after them.", "substrate": {"formula": "SnNb2O6", "space_group": "C2/c", "lattice_lengths_A": [17.081, 4.876, 5.55], "face": "(100)", "cells_in_the_ending": 1, "outer_planes_before_relaxing": "Sn, O₂ at 1.2 Å, O₂ at 2.4 Å, Nb₂ at 2.9 Å (the cut goes through a plane of Sn₂, and leaves it partly filled, with Sn)", "on_the_relaxed_bare_face": "each element's outermost atom lies at a depth of 0.0 Å for Sn, 0.8 Å for O and 2.4 Å for Nb", "hse06_gap_eV": 2.48, "r2scan_rvv10_gap_without_spin_orbit_coupling_eV": 1.91, "spin_orbit_coupling_included": true, "bare_ionisation_energy_eV": 5.57, "bare_electron_affinity_eV": 3.09}, "film": {"formula": "ThRh3", "space_group": "Pm-3m", "lattice_lengths_A": [4.095, 4.095, 4.095], "face": "(111)", "cells_in_the_ending": 1, "outer_planes_before_relaxing": "ThRh₃, ThRh₃ at 2.4 Å", "on_the_relaxed_bare_face": "each element's outermost atom lies at a depth of 0.0 Å for Th and 0.3 Å for Rh", "note": "The lattice lengths are the unstrained crystal's, and the bare levels the strained film's.", "bare_work_function_eV": 3.82}, "fit": "2 cells of ThRh₃(111) on 2 of SnNb₂O₆(100), with [10-1] along [001], in 54.1 Å² and 148 atoms; the film is strained by −2.8% and −4.2% in the plane and +3.0% along its normal", "values": {"electron_barrier_eV": 0.55, "hole_barrier_eV": 1.93, "work_of_separation_J_per_m2": 2.08, "shortest_distance_across_A": 2.43, "interface_dipole_eV": 0.18}, "standard_errors": {}, "definitions": {"electron_barrier_eV": "The substrate's conduction edge less the Fermi level.", "hole_barrier_eV": "The Fermi level less the substrate's valence edge.", "work_of_separation_J_per_m2": "The energy to part the interface into two relaxed slabs, with the film still strained.", "shortest_distance_across_A": "The shortest distance between an atom of the substrate and one of the film.", "interface_dipole_eV": "How far joining raises the film's levels against the substrate's, from where a common vacuum level puts them."}, "search": ["the learned potential PET-MAD, with D3's dispersion, relaxed 32 placings, and has a work of separation of 2.18 J/m² for this one", "SnNb₂O₆ ends, before relaxing and in one cell of its face, in Sn, O₂ at 1.2 Å, O₂ at 2.4 Å, Nb₂ at 2.9 Å (the cut goes through a plane of Sn₂, and leaves it partly filled, with Sn)", "ThRh₃ ends, before relaxing and in one cell of its face, in ThRh₃, ThRh₃ at 2.4 Å"], "other_endings": [], "bonding": "shortest distance across 2.43 Å (Th–O, the film's atom first); contacts within 1.17 times their covalent radii and 0.7 Å of both atoms' shortest: Th–O 7.4 per nm² at 2.43–2.55 Å, Rh–Sn 11.1 per nm² at 2.55–2.62 Å", "structure": {"cell_A": [[0.0, 5.55, 0.0], [-9.753, 0.0, 0.0], [0.0, 0.0, 50.4]], "symbols": "Sn O O O O Nb Nb O O O O Nb Nb O O O O Sn Sn O O O O Nb Nb O O O O Nb Nb O O O O Sn Sn O O O O Nb Nb O O O O Nb Nb O O O O Sn Sn O O O O Nb Nb O O O O Nb Nb O O O O Sn Sn O O O O Nb Nb O O O O Nb Nb O O O O Sn Sn O O O O Nb Nb O O O O Nb Nb O O O O Sn Th Rh Rh Rh Th Rh Rh Rh Th Rh Rh Rh Th Rh Rh Rh Th Rh Rh Rh Th Rh Rh Rh Th Rh Rh Rh Th Rh Rh Rh Th Rh Rh Rh Th Rh Rh Rh", "substrate_atoms": 108, "positions_from_the_learned_potential_A": [[-3.87, 0.71, 6.92], [-2.9, 4.57, 7.69], [-2.26, 1.7, 7.81], [-4.77, 2.81, 8.86], [-0.08, 0.15, 8.77], [-3.61, 4.15, 9.33], [-1.34, 1.46, 9.36], [-2.69, 0.39, 10.25], [-2.16, 3.18, 10.23], [-4.62, 4.39, 11.23], [-0.28, 1.6, 11.29], [-3.71, 0.62, 12.13], [-1.17, 3.4, 12.13], [-2.64, 2.05, 12.59], [-2.24, 4.83, 12.59], [-4.49, 0.19, 13.79], [-0.39, 2.97, 13.79], [-1.14, 1.09, 15.02], [-3.74, 3.86, 15.02], [-0.39, 4.76, 16.26], [-4.49, 1.98, 16.26], [-2.24, 2.9, 17.46], [-2.64, 0.12, 17.46], [-1.17, 4.33, 17.92], [-3.71, 1.55, 17.92], [-0.31, 0.59, 18.77], [-4.57, 3.37, 18.77], [-2.13, 4.51, 19.82], [-2.75, 1.73, 19.82], [-1.27, 0.77, 20.67], [-3.61, 3.55, 20.67], [-0.2, 2.2, 21.13], [-4.67, 4.98, 21.13], [-2.05, 0.34, 22.33], [-2.83, 3.12, 22.33], [-3.58, 1.24, 23.56], [-1.3, 4.01, 23.56], [-2.83, 4.91, 24.8], [-2.05, 2.13, 24.8], [-4.67, 3.05, 26.0], [-0.2, 0.27, 26.0], [-3.58, 4.48, 26.44], [-1.25, 1.72, 26.43], [-2.74, 0.73, 27.31], [-2.16, 3.5, 27.34], [-4.62, 4.69, 28.36], [-0.31, 1.91, 28.37], [-3.72, 0.78, 29.14], [-1.13, 3.69, 29.27], [-2.65, 2.3, 29.79], [-2.24, 5.08, 29.68], [-4.45, 0.61, 30.88], [-0.28, 3.34, 30.89], [-3.27, 2.24, 31.83], [-8.75, 0.71, 6.92], [-7.78, 4.57, 7.69], [-7.14, 1.7, 7.81], [-9.64, 2.81, 8.86], [-4.96, 0.15, 8.77], [-8.49, 4.15, 9.33], [-6.22, 1.46, 9.36], [-7.57, 0.39, 10.25], [-7.04, 3.18, 10.23], [-9.5, 4.39, 11.23], [-5.16, 1.6, 11.29], [-8.58, 0.62, 12.13], [-6.05, 3.4, 12.13], [-7.52, 2.05, 12.59], [-7.11, 4.83, 12.59], [-9.37, 0.19, 13.79], [-5.26, 2.97, 13.79], [-6.02, 1.09, 15.02], [-8.61, 3.86, 15.02], [-5.26, 4.76, 16.26], [-9.37, 1.98, 16.26], [-7.11, 2.9, 17.46], [-7.52, 0.12, 17.46], [-6.05, 4.33, 17.92], [-8.58, 1.55, 17.92], [-5.18, 0.59, 18.77], [-9.45, 3.37, 18.77], [-7.01, 4.51, 19.82], [-7.62, 1.73, 19.82], [-6.14, 0.77, 20.67], [-8.48, 3.55, 20.67], [-5.08, 2.2, 21.13], [-9.55, 4.98, 21.13], [-6.93, 0.34, 22.33], [-7.7, 3.12, 22.33], [-8.46, 1.24, 23.56], [-6.17, 4.01, 23.56], [-7.7, 4.91, 24.8], [-6.93, 2.13, 24.8], [-9.55, 3.05, 26.0], [-5.08, 0.27, 26.0], [-8.46, 4.47, 26.45], [-6.11, 1.73, 26.43], [-7.58, 0.72, 27.36], [-7.01, 3.52, 27.32], [-9.46, 4.68, 28.38], [-5.15, 1.93, 28.39], [-8.6, 0.95, 29.12], [-6.01, 3.59, 29.31], [-7.45, 2.29, 29.67], [-7.22, 5.0, 29.84], [-9.34, 0.69, 30.88], [-5.09, 3.54, 30.91], [-8.09, 4.84, 31.83], [-8.12, 4.91, 43.48], [-5.7, 3.5, 43.19], [-8.1, 2.14, 43.19], [-5.7, 0.77, 43.19], [-4.85, 4.91, 40.88], [-7.3, 0.73, 40.87], [-4.83, 2.14, 40.87], [-7.3, 3.54, 40.88], [-6.48, 2.14, 38.47], [-8.92, 3.52, 38.47], [-6.48, 4.92, 38.48], [-8.92, 0.75, 38.47], [-8.09, 4.91, 36.06], [-5.66, 3.57, 36.06], [-8.15, 2.13, 36.04], [-5.64, 0.71, 36.09], [-4.84, 4.96, 32.98], [-7.21, 0.78, 33.75], [-0.06, 4.89, 33.85], [-7.27, 3.4, 33.74], [-3.25, 2.14, 43.48], [-0.82, 0.73, 43.19], [-3.22, 4.91, 43.19], [-0.82, 3.54, 43.19], [-9.73, 2.14, 40.88], [-2.42, 3.51, 40.87], [-9.71, 4.91, 40.87], [-2.42, 0.76, 40.88], [-1.6, 4.91, 38.47], [-4.04, 0.75, 38.47], [-1.6, 2.14, 38.48], [-4.04, 3.52, 38.47], [-3.21, 2.14, 36.07], [-0.77, 0.78, 36.07], [-3.28, 4.92, 36.04], [-0.78, 3.47, 36.07], [-9.73, 2.08, 32.9], [-2.39, 3.66, 33.75], [-4.94, 2.15, 33.86], [-2.33, 0.74, 33.73]], "relaxed_positions_A": [[-3.87, 0.71, 6.92], [-2.9, 4.57, 7.69], [-2.26, 1.7, 7.81], [-4.77, 2.81, 8.86], [-0.08, 0.15, 8.77], [-3.61, 4.15, 9.33], [-1.34, 1.46, 9.36], [-2.69, 0.39, 10.25], [-2.16, 3.18, 10.23], [-4.62, 4.39, 11.23], [-0.28, 1.6, 11.29], [-3.71, 0.62, 12.13], [-1.17, 3.4, 12.13], [-2.64, 2.05, 12.59], [-2.24, 4.83, 12.59], [-4.49, 0.19, 13.79], [-0.39, 2.97, 13.79], [-1.14, 1.09, 15.02], [-3.74, 3.86, 15.02], [-0.39, 4.76, 16.26], [-4.49, 1.98, 16.26], [-2.24, 2.9, 17.46], [-2.64, 0.12, 17.46], [-1.17, 4.33, 17.92], [-3.71, 1.55, 17.92], [-0.31, 0.59, 18.77], [-4.57, 3.37, 18.77], [-2.13, 4.51, 19.82], [-2.75, 1.73, 19.82], [-1.27, 0.77, 20.67], [-3.61, 3.55, 20.67], [-0.2, 2.2, 21.13], [-4.67, 4.98, 21.13], [-2.05, 0.34, 22.33], [-2.83, 3.12, 22.33], [-3.58, 1.24, 23.56], [-1.3, 4.01, 23.56], [-2.83, 4.91, 24.8], [-2.05, 2.13, 24.8], [-4.67, 3.05, 26.0], [-0.2, 0.27, 26.0], [-3.58, 4.46, 26.46], [-1.26, 1.7, 26.44], [-2.73, 0.72, 27.3], [-2.16, 3.49, 27.33], [-4.6, 4.67, 28.34], [-0.3, 1.9, 28.35], [-3.71, 0.79, 29.16], [-1.12, 3.67, 29.27], [-2.64, 2.29, 29.8], [-2.24, 5.07, 29.68], [-4.45, 0.62, 30.86], [-0.26, 3.32, 30.86], [-3.31, 2.27, 31.88], [-8.75, 0.71, 6.92], [-7.78, 4.57, 7.69], [-7.14, 1.7, 7.81], [-9.64, 2.81, 8.86], [-4.96, 0.15, 8.77], [-8.49, 4.15, 9.33], [-6.22, 1.46, 9.36], [-7.57, 0.39, 10.25], [-7.04, 3.18, 10.23], [-9.5, 4.39, 11.23], [-5.16, 1.6, 11.29], [-8.58, 0.62, 12.13], [-6.05, 3.4, 12.13], [-7.52, 2.05, 12.59], [-7.11, 4.83, 12.59], [-9.37, 0.19, 13.79], [-5.26, 2.97, 13.79], [-6.02, 1.09, 15.02], [-8.61, 3.86, 15.02], [-5.26, 4.76, 16.26], [-9.37, 1.98, 16.26], [-7.11, 2.9, 17.46], [-7.52, 0.12, 17.46], [-6.05, 4.33, 17.92], [-8.58, 1.55, 17.92], [-5.18, 0.59, 18.77], [-9.45, 3.37, 18.77], [-7.01, 4.51, 19.82], [-7.62, 1.73, 19.82], [-6.14, 0.77, 20.67], [-8.48, 3.55, 20.67], [-5.08, 2.2, 21.13], [-9.55, 4.98, 21.13], [-6.93, 0.34, 22.33], [-7.7, 3.12, 22.33], [-8.46, 1.24, 23.56], [-6.17, 4.01, 23.56], [-7.7, 4.91, 24.8], [-6.93, 2.13, 24.8], [-9.55, 3.05, 26.0], [-5.08, 0.27, 26.0], [-8.46, 4.46, 26.47], [-6.12, 1.71, 26.45], [-7.58, 0.72, 27.34], [-7.02, 3.51, 27.31], [-9.45, 4.68, 28.35], [-5.15, 1.91, 28.37], [-8.59, 0.94, 29.16], [-6.0, 3.6, 29.3], [-7.43, 2.27, 29.68], [-7.22, 4.99, 29.83], [-9.36, 0.66, 30.85], [-5.1, 3.55, 30.89], [-8.15, 4.78, 31.87], [-8.16, 4.9, 43.57], [-5.73, 3.49, 43.28], [-8.13, 2.13, 43.28], [-5.73, 0.76, 43.28], [-4.89, 4.9, 40.96], [-7.34, 0.72, 40.96], [-4.87, 2.13, 40.96], [-7.33, 3.53, 40.97], [-6.51, 2.13, 38.56], [-8.95, 3.51, 38.56], [-6.51, 4.91, 38.56], [-8.95, 0.74, 38.56], [-8.13, 4.9, 36.14], [-5.69, 3.56, 36.15], [-8.18, 2.12, 36.12], [-5.68, 0.72, 36.15], [-4.89, 4.98, 33.0], [-7.27, 0.75, 33.81], [-0.05, 4.88, 33.91], [-7.31, 3.4, 33.83], [-3.28, 2.13, 43.57], [-0.85, 0.72, 43.28], [-3.26, 4.9, 43.28], [-0.86, 3.53, 43.28], [-9.76, 2.13, 40.96], [-2.46, 3.5, 40.96], [-9.74, 4.9, 40.96], [-2.46, 0.75, 40.97], [-1.64, 4.9, 38.56], [-4.08, 0.74, 38.56], [-1.64, 2.13, 38.56], [-4.08, 3.51, 38.56], [-3.25, 2.13, 36.15], [-0.8, 0.76, 36.15], [-3.3, 4.91, 36.13], [-0.81, 3.47, 36.15], [-9.77, 2.06, 32.93], [-2.42, 3.64, 33.84], [-4.93, 2.15, 33.92], [-2.38, 0.75, 33.8]], "largest_force_eV_per_A": 0.039}, "notes_on_the_results": {"warnings": ["SnNb₂O₆'s bare levels, and so the dipole, are those of its partly filled plane, and may be far from a real surface's. So may the line-up, where the crystals hardly bond.", "The joined cell has rearranged, moving an atom of Sn in SnNb₂O₆ by 2.0 Å, and another search could end elsewhere.", "The crystals have begun to react or mix, and the values include that. These atoms have lost at least half of their shortest bonds to their own crystal, and are bonded to the other: 1 O of SnNb₂O₆ (from Sn to Th)."]}, "run_times": ["structure search with the learned potential PET-MAD and D3 (148 atoms): 472 s on 16 vCPUs (Intel Xeon).", "r²SCAN+rVV10 potentials and edges of a bulk crystal in our DFT code (18 atoms): 25 s on 16 vCPUs (Intel Xeon).", "HSE06 band edges of a bulk crystal in our DFT code (18 atoms): 12 s on 60 vCPUs (AMD EPYC).", "r²SCAN+rVV10 relaxation of a slab in our DFT code, 3 runs (40 to 148 atoms): 44 to 1,246 s each on 16 vCPUs (AMD EPYC, Intel Xeon).", "r²SCAN+rVV10 single point of a slab in our DFT code (148 atoms): 295 s on 60 vCPUs (Intel Xeon).", "r²SCAN+rVV10 single point of a slab in our DFT code, 2 runs (40 to 108 atoms): 84 to 171 s each on 16 vCPUs (AMD EPYC)."]}